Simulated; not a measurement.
{"formula": "CmOBr", "space_group": "P4/nmm", "property": "effective masses", "method": {"name": "r²SCAN+rVV10 without spin–orbit coupling or phonons, as the bare bands' conductivity masses, averaged over each edge's carriers at 300 K", "program": "The DFT code and BoltzTraP2 26.3.1"}, "notes": ["A carrier's mass is the harmonic mean over directions.", "The distance to the next band is the least at one k-point, among the states within 0.1 eV of the edge.", "The moments are held in their order, which a real crystal may have lost at 300 K. Another order, even of nearly the same energy, can halve or double a heavy mass.", "Values are capped at 50 mₑ. A heavier mass is only rough, and the interpolation's noise can make it far too light.", "In reality an actinide's 5f bands are much changed by spin–orbit coupling and by correlation, which are left out, so the figures for any edge that is made of them are only a rough guide.", "The remaining notes are on the crystal's structure and ground state.", "Nearly all the compounds of Cm from which the hull is built are copies of like elements' compounds, so a missing competing phase is likelier than usual.", "The gap in r²SCAN+rVV10 is typically 20 to 30% too narrow, by our tests.", "With spin–orbit coupling a gap in r²SCAN+rVV10 is usually too narrow, so it needn't be nearer the real one than the gap without.", "r²SCAN+rVV10 can choose the wrong magnetic order, or give one to a crystal that really has none."], "caution": "Some of these results are doubtful; see the notes after them.", "values": {"electron_mass_mₑ": 1.8, "electron_masses_by_direction_mₑ": {"in the ab plane": 1.3, "along c": 21}, "electron_density_of_states_mass_mₑ": 2.3, "effective_density_of_conduction_states_at_300_K_per_cm3": 8.7e+19, "conduction_bottom_at": "Γ", "distance_to_the_next_conduction_band_of_its_spin_eV": 0.27, "hole_mass_mₑ": 3.6, "hole_masses_by_direction_mₑ": {"in the ab plane": 2.4, "along c": "over 50"}, "hole_density_of_states_mass_mₑ": 5.5, "effective_density_of_valence_states_at_300_K_per_cm3": 3.3e+20, "valence_top_at": "A", "distance_to_the_next_valence_band_of_its_spin_eV": 0.47}, "structure": {"origin_choice": 2, "cell": {"a": 3.953, "c": 7.832}, "sites": [["Cm", "2c", 0.25, 0.25, 0.1531], ["O", "2a", 0.75, 0.25, 0], ["Br", "2c", 0.25, 0.25, 0.6502]], "relaxed_in": "r²SCAN+rVV10", "starting_structure": "a guess, made by putting other elements into another crystal's structure, with its cell estimated from like compounds, by learned potentials and a fit to DFT's volumes"}, "ground_state": {"method": "r²SCAN+rVV10", "program": "dft", "energy_above_hull_meV_per_atom": 0, "magnetic_order": "antiferromagnetic"}, "notes_on_the_results": {"notes": ["Holes, whose edge lies at A: 2.41 mₑ in the ab plane and over 4800 along c, with a harmonic mean of 3.61. Their density-of-states mass, with all bands and valleys, is 5.53 mₑ. At the edge's own wavevector, the next band of its spin lies 0.60 eV lower. Among the states within 0.1 eV of the edge, that vertical distance falls to about 0.47 eV.", "The remaining notes are on the crystal's structure and ground state.", "In rougher runs, whose k-points may differ, another magnetic order lies only 0.5 meV per Cm above the one that is given, and has a gap in r²SCAN+rVV10 that is about 0.5 eV wider."], "on_the_method": {"known_error": "We have no test on magnets or on bands as narrow as its holes', whose masses depend strongly on the functional, and whose real carriers often hop as small polarons."}}, "run_times": {"this_property": ["r²SCAN+rVV10 single point with band energies, 2 runs (6 atoms, 294 k-points, spin-polarised): 49 s (bands at 1 k-point) and 74 s (bands at 56 k-points) on 4 vCPUs (Intel Xeon).", "r²SCAN+rVV10 single point with band energies, 4 runs (6 atoms, 294 k-points, spin-polarised): from 10 s (bands at 84 k-points) to 46 s (bands at 320 k-points) on 16 vCPUs, summing to 1.9 min.", "BoltzTraP2, band interpolation and Boltzmann transport (6 atoms, 14 bands, 313 irreducible k-points): 9 s on 4 vCPUs (AMD EPYC).", "Together these used 39 vCPU-minutes."]}}